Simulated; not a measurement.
{"series": "Pairs of O on a site of N with a defect on a site of N in wurtzite AlN, at the charge +2", "what_changes": "the partner", "about": "These values are gathered from the members' own records, and the series may have further members that aren't given here. A pair of members is compared in the methods that have both. The methods disagree on it if two put it in opposite orders, each by more than any stated margin, and it's otherwise too close to tell if one is within that margin. Signs are counted likewise. A percentage is null where the mean size is within the margin. Agreement between methods doesn't show that they're right.", "quantities": [{"quantity": "the relaxation volume with the Fermi level tied to the conduction band's edge, in Å³", "methods_and_checks": ["Plane-wave PAW DFT, from supercells' stresses, with each method on its own lattice. Against measurements, and as a share of their mean size, HSE06 missed the volumes of 12 dopants in Si, Ge, GaAs and diamond by 20% on average, the pressure shifts of 16 levels in Si, Ge, GaAs and InP by 19%, and the traceless dipoles of 6 defects in Si and diamond by 26%, with every clear sign right. Most of those levels' shifts are largely the band's own. No other host was checked, and so no oxide or nitride."], "members": [{"member": "C on a site of N", "note": "In the search this pair lay above its separated parts at every Fermi level, so it isn't bound, and would last only while they can't move.", "HSE06": 18.2, "DD-r²SCAN": 18.3, "r²SCAN": 17.8}, {"member": "O on a site of N", "note": "In the search this pair lay above its separated parts at every Fermi level, so it isn't bound, and would last only while they can't move.", "HSE06": 13.0, "DD-r²SCAN": 12.8, "r²SCAN": 12.8}, {"member": "S on a site of N", "note": "In the search this pair lay above its separated parts at every Fermi level, so it isn't bound, and would last only while they can't move.", "HSE06": 25.5, "DD-r²SCAN": 25.4, "r²SCAN": 25.5}, {"member": "a vacancy of N", "note": "In the search this pair lay above its separated parts at every Fermi level, so it isn't bound, and would last only while they can't move.", "HSE06": 13.3, "DD-r²SCAN": 13.3, "r²SCAN": 13.1}], "agreement": {"margin": 0.7, "all methods": {"on_each_member's_sign": {"agree": 4, "disagree": 0}, "on_each_pair's_order": {"agree": 5, "disagree": 0, "too_close_to_tell": 1}}, "DD-r²SCAN against HSE06": {"on_each_member's_sign": {"agree": 4, "disagree": 0}, "on_each_pair's_order": {"agree": 5, "disagree": 0, "too_close_to_tell": 1}, "mean_difference": -0.05, "mean_absolute_difference_as_percent_of_the_mean_size": 0.6, "mean_absolute_difference_in_changes_between_members_as_percent_of_their_mean_size": 2.4}, "r²SCAN against HSE06": {"on_each_member's_sign": {"agree": 4, "disagree": 0}, "on_each_pair's_order": {"agree": 5, "disagree": 0, "too_close_to_tell": 1}, "mean_difference": -0.2, "mean_absolute_difference_as_percent_of_the_mean_size": 1.1, "mean_absolute_difference_in_changes_between_members_as_percent_of_their_mean_size": 2.8}}}]}